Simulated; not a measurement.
{"series": "Local modes of C_O–Ta_Hf in monoclinic HfO₂, by charge", "what_changes": "the charge", "about": "These values are gathered from the members' own records, and the series may have further members that aren't given here. A pair of members is compared in the methods that have both. The methods disagree on it if two put it in opposite orders, each by more than any stated margin, and it's otherwise too close to tell if one is within that margin. Signs are counted likewise. A percentage is null where the mean size is within the margin. Agreement between methods doesn't show that they're right.", "quantities": [{"quantity": "the harmonic wavenumber of the highest local vibrational mode of the defect's light atoms and their neighbours, in cm⁻¹", "methods_and_checks": ["Plane-wave PAW DFT in VASP, by finite displacements, in cells of 64 to 224 sites. Each method relaxes the defect itself, on one fixed lattice. A mode counts as local only outside the host's phonon bands, so a defect with none may still vibrate faster than one whose mode lies in a gap between them. Another method's value is for the mode that is highest in r²SCAN, though it may not be that method's own highest. It's r²SCAN's value times their ratio, which may be from a smaller cell or fewer k-points. A small v is a vacancy. For modes of heavier atoms, r²SCAN passed a check against 45 measured lines in semiconductors, with none in an oxide. It found no mode for one. Its harmonic values of the rest were 2.0% off on average and 9% at worst, and its changes between defects in one host were 8% off, with the right sign in 269 of the 270 that were over 3%. HSE06 was about 2% off, and PBEsol and RPBE 3 to 4% too low."], "members": [{"member": "-2", "note": "In r²SCAN it lies 2% above the host's phonon bands, but so near them that the longest longitudinal optical waves, which the cell lacks, may reach it. The light atom with the largest share is C (78%), which is nearest to Ta at 2.02 Å and Hf at 2.15 Å.", "r²SCAN": 839.0, "HSE06": 849.0, "PBEsol": 821.0, "RPBE": 838.0}, {"member": "-1", "note": "In r²SCAN it lies 12% above the host's phonon bands. The light atom with the largest share is C (84%), which is nearest to Ta at 1.96 Å and Hf at 2.17 Å.", "r²SCAN": 917.0, "HSE06": 924.0, "PBEsol": 890.0, "RPBE": 911.0}, {"member": "+2", "note": "In r²SCAN it lies 12% above the host's phonon bands. The light atom with the largest share is C (68%), which is nearest to O at 1.45 Å and Ta at 2.05 Å.", "r²SCAN": 917.0, "HSE06": 964.0, "PBEsol": 939.0, "RPBE": 915.0}, {"member": "+3", "note": "In r²SCAN it lies 12% above the host's phonon bands. The light atom with the largest share is C (87%), which is nearest to O at 1.51 Å and O at 1.52 Å. Its form may be metastable in r²SCAN.", "r²SCAN": 918.0, "HSE06": 951.0, "PBEsol": 904.0, "RPBE": 909.0}], "agreement": {"margin": 10.0, "all methods": {"on_each_member's_sign": {"agree": 4, "disagree": 0}, "on_each_pair's_order": {"agree": 3, "disagree": 0, "too_close_to_tell": 3}}, "HSE06 against r²SCAN": {"on_each_member's_sign": {"agree": 4, "disagree": 0}, "on_each_pair's_order": {"agree": 3, "disagree": 0, "too_close_to_tell": 3}, "mean_difference": 24.2, "mean_absolute_difference_as_percent_of_the_mean_size": 2.7, "mean_absolute_difference_in_changes_between_members_as_percent_of_their_mean_size": 60.3}, "PBEsol against r²SCAN": {"on_each_member's_sign": {"agree": 4, "disagree": 0}, "on_each_pair's_order": {"agree": 3, "disagree": 0, "too_close_to_tell": 3}, "mean_difference": -9.25, "mean_absolute_difference_as_percent_of_the_mean_size": 2.3, "mean_absolute_difference_in_changes_between_members_as_percent_of_their_mean_size": 63.7}, "RPBE against r²SCAN": {"on_each_member's_sign": {"agree": 4, "disagree": 0}, "on_each_pair's_order": {"agree": 3, "disagree": 0, "too_close_to_tell": 3}, "mean_difference": -4.5, "mean_absolute_difference_as_percent_of_the_mean_size": 0.5, "mean_absolute_difference_in_changes_between_members_as_percent_of_their_mean_size": 11.8}}}]}